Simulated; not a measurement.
{"series": "Diffusion of Te along interfaces of Mo (bcc)", "what_changes": "the liner or cap", "about": "These values are gathered from the members' own records, and the series may have further members that aren't given here. A pair of members is compared in the methods that have both. The methods disagree on it if two put it in opposite orders, each by more than any stated margin, and it's otherwise too close to tell if one is within that margin. Signs are counted likewise. A percentage is null where the mean size is within the margin. Agreement between methods doesn't show that they're right.", "quantities": [{"quantity": "activation energy in the easiest direction, in eV", "methods_and_checks": ["r²SCAN forms and saddles in the DFT code, from a learned potential's search, with the other methods as single points on those structures, scaled to their own lattices. They're at 0 K, with one defect in a small periodic cell. Each activation energy counts from the lowest state in its own cell, so an interface that binds the mover can have a higher one than the crystal and still carry more. H, B, C, N and O were made to travel only as interstitials. Guests weren't tried inside the liner or cap. This sort missed its lab check, of activation energies along wires' interfaces. Differences between liners or caps were off by 0.39 eV, or 128% of their measured size. Real liners and caps are often amorphous, and ours are crystals."], "members": [{"member": "coincidence interface of Mo(001) with TiN(001)", "r²SCAN": 2.76, "PBEsol": 2.47, "RPBE": 2.46}, {"member": "coincidence interface of Mo(110) with Ti-terminated TiN(111)", "r²SCAN": 3.91, "PBEsol": 3.82, "RPBE": 3.53}], "agreement": {"margin": 0.05, "all methods": {"on_each_member's_sign": {"agree": 2, "disagree": 0}, "on_each_pair's_order": {"agree": 1, "disagree": 0}}, "PBEsol against r²SCAN": {"on_each_member's_sign": {"agree": 2, "disagree": 0}, "on_each_pair's_order": {"agree": 1, "disagree": 0}, "mean_difference": -0.19, "mean_absolute_difference_as_percent_of_the_mean_size": 5.7, "mean_absolute_difference_in_changes_between_members_as_percent_of_their_mean_size": 17.4}, "RPBE against r²SCAN": {"on_each_member's_sign": {"agree": 2, "disagree": 0}, "on_each_pair's_order": {"agree": 1, "disagree": 0}, "mean_difference": -0.34, "mean_absolute_difference_as_percent_of_the_mean_size": 10.2, "mean_absolute_difference_in_changes_between_members_as_percent_of_their_mean_size": 7.0}}}, {"quantity": "segregation energy of the lowest state, in eV (negative where it's bound)", "methods_and_checks": ["r²SCAN forms and saddles in the DFT code, from a learned potential's search, with the other methods as single points on those structures, scaled to their own lattices. They're at 0 K, with one defect in a small periodic cell. Each activation energy counts from the lowest state in its own cell, so an interface that binds the mover can have a higher one than the crystal and still carry more. H, B, C, N and O were made to travel only as interstitials. Guests weren't tried inside the liner or cap. This sort missed its lab check, of activation energies along wires' interfaces. Differences between liners or caps were off by 0.39 eV, or 128% of their measured size. Real liners and caps are often amorphous, and ours are crystals."], "members": [{"member": "coincidence interface of Mo(001) with TiN(001)", "r²SCAN": -2.03, "PBEsol": -1.62, "RPBE": -1.84}, {"member": "coincidence interface of Mo(110) with Ti-terminated TiN(111)", "r²SCAN": -1.18, "PBEsol": -1.14, "RPBE": -1.1}], "agreement": {"margin": 0.05, "all methods": {"on_each_member's_sign": {"agree": 2, "disagree": 0}, "on_each_pair's_order": {"agree": 1, "disagree": 0}}, "PBEsol against r²SCAN": {"on_each_member's_sign": {"agree": 2, "disagree": 0}, "on_each_pair's_order": {"agree": 1, "disagree": 0}, "mean_difference": 0.225, "mean_absolute_difference_as_percent_of_the_mean_size": 14.0, "mean_absolute_difference_in_changes_between_members_as_percent_of_their_mean_size": 43.5}, "RPBE against r²SCAN": {"on_each_member's_sign": {"agree": 2, "disagree": 0}, "on_each_pair's_order": {"agree": 1, "disagree": 0}, "mean_difference": 0.135, "mean_absolute_difference_as_percent_of_the_mean_size": 8.4, "mean_absolute_difference_in_changes_between_members_as_percent_of_their_mean_size": 12.9}}}, {"quantity": "activation energy in the easiest direction less the perfect crystal's, in eV", "methods_and_checks": ["r²SCAN forms and saddles in the DFT code, from a learned potential's search, with the other methods as single points on those structures, scaled to their own lattices. They're at 0 K, with one defect in a small periodic cell. Each activation energy counts from the lowest state in its own cell, so an interface that binds the mover can have a higher one than the crystal and still carry more. H, B, C, N and O were made to travel only as interstitials. Guests weren't tried inside the liner or cap. This sort missed its lab check, of activation energies along wires' interfaces. Differences between liners or caps were off by 0.39 eV, or 128% of their measured size. Real liners and caps are often amorphous, and ours are crystals."], "members": [{"member": "coincidence interface of Mo(001) with TiN(001)", "r²SCAN": -1.33, "PBEsol": -1.47, "RPBE": -1.19}, {"member": "coincidence interface of Mo(110) with Ti-terminated TiN(111)", "r²SCAN": -0.17, "PBEsol": -0.12, "RPBE": -0.13}], "agreement": {"margin": 0.05, "all methods": {"on_each_member's_sign": {"agree": 2, "disagree": 0}, "on_each_pair's_order": {"agree": 1, "disagree": 0}}, "PBEsol against r²SCAN": {"on_each_member's_sign": {"agree": 2, "disagree": 0}, "on_each_pair's_order": {"agree": 1, "disagree": 0}, "mean_difference": -0.045, "mean_absolute_difference_as_percent_of_the_mean_size": 12.7, "mean_absolute_difference_in_changes_between_members_as_percent_of_their_mean_size": 16.4}, "RPBE against r²SCAN": {"on_each_member's_sign": {"agree": 2, "disagree": 0}, "on_each_pair's_order": {"agree": 1, "disagree": 0}, "mean_difference": 0.09, "mean_absolute_difference_as_percent_of_the_mean_size": 12.0, "mean_absolute_difference_in_changes_between_members_as_percent_of_their_mean_size": 8.6}}}, {"quantity": "activation energy of that mover's dilute flux in the easiest direction less the perfect crystal's, in eV (with the segregation energy counted)", "methods_and_checks": ["r²SCAN forms and saddles in the DFT code, from a learned potential's search, with the other methods as single points on those structures, scaled to their own lattices. They're at 0 K, with one defect in a small periodic cell. Each activation energy counts from the lowest state in its own cell, so an interface that binds the mover can have a higher one than the crystal and still carry more. H, B, C, N and O were made to travel only as interstitials. Guests weren't tried inside the liner or cap. This sort missed its lab check, of activation energies along wires' interfaces. Differences between liners or caps were off by 0.39 eV, or 128% of their measured size. Real liners and caps are often amorphous, and ours are crystals."], "members": [{"member": "coincidence interface of Mo(001) with TiN(001)", "r²SCAN": -3.35, "PBEsol": -3.09, "RPBE": -3.03}, {"member": "coincidence interface of Mo(110) with Ti-terminated TiN(111)", "r²SCAN": -1.35, "PBEsol": -1.27, "RPBE": -1.22}], "agreement": {"margin": 0.05, "all methods": {"on_each_member's_sign": {"agree": 2, "disagree": 0}, "on_each_pair's_order": {"agree": 1, "disagree": 0}}, "PBEsol against r²SCAN": {"on_each_member's_sign": {"agree": 2, "disagree": 0}, "on_each_pair's_order": {"agree": 1, "disagree": 0}, "mean_difference": 0.17, "mean_absolute_difference_as_percent_of_the_mean_size": 7.2, "mean_absolute_difference_in_changes_between_members_as_percent_of_their_mean_size": 9.0}, "RPBE against r²SCAN": {"on_each_member's_sign": {"agree": 2, "disagree": 0}, "on_each_pair's_order": {"agree": 1, "disagree": 0}, "mean_difference": 0.225, "mean_absolute_difference_as_percent_of_the_mean_size": 9.6, "mean_absolute_difference_in_changes_between_members_as_percent_of_their_mean_size": 9.5}}}]}